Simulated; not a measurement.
{"material": "I4/mmm Ba₂PbO₄(001) on I-42d CuAlTe₂(001)", "family": "junctions of semiconductors and insulators", "design": {"substrate": "CuAlTe2", "film": "Ba2PbO4", "fit": 1}, "method": "One abrupt interface between two stoichiometric slabs in vacuum, at 0 K, with the film strained to the substrate. Indices are on the axes of each space group's standard setting. Each crystal was relaxed beforehand in r²SCAN+rVV10 in VASP. The learned potential PET-MAD ranked its faces and endings, and with D3 chose the arrangement, and but for magnetic metals and some other magnets set the film's thinning and inner displacements and each slab's far face, which DFT holds as they are. r²SCAN+rVV10 in our DFT code (PAW, 480 eV, dipole correction) relaxed up to 6 Å on each side of the interface, and the same atoms of each slab alone, for up to three pairs of endings. The values are those of the pair with the highest work of separation less the cost of its two cuts, which is the potential's less what the bare slabs gain in DFT. Band edges are those of the unstrained bulk crystals in HSE06, plus any spin–orbit shift from r²SCAN in VASP, lined up by the atoms' potentials in each slab's middle, and followed to the interface along any field there.", "check_against_measurements": {"summary": "The valence offsets were compared with published measurements on 103 pairs, whatever face was measured, and the conduction offsets on 40, many of them derived from measured gaps. They were 0.91 and 0.93 eV off (root mean square). Half of the valence offsets were within 0.38 eV, but 19 missed by over 1 eV, and the worst by 3.9 eV. Sorted afterwards, those with a face that is said to be made neutral by a partly filled plane, or with a warning of a field, did no better than predicting no change, and those with a gap of over 6 eV were about 1.2 eV off. The work and the dipole are unchecked. About a fifth of the library was added after this comparison: most of its magnets, ordered alloys and semimetals, every crystal of over 24 atoms, and those with Pr, Nd or a noble gas.", "properties": {"valence offset": {"bar": "missed, with a mean error in a change of 0.92 eV, against a bar of 0.35 and 1.76 for predicting no change", "least_change_taken_as_resolved": "0.95 eV"}, "conduction offset": {"bar": "missed, with a mean error in a change of 0.70 eV, against a bar of 0.35 and 1.42 for predicting no change", "least_change_taken_as_resolved": "0.95 eV"}}}, "known_limit": "Our DFT code often warns that a k-mesh, which is shifted off Γ, lacks the crystal's symmetry. For 107 bulk crystals with that warning, the HSE06 gaps were within 0.1 eV of VASP's. Its effect on the slabs is untested.", "warnings": ["Nothing tests how far the two crystals would react in time, or whether this interface could be grown. Other faces, endings or oxygen contents can give very different values."], "caution": "Some of these results are doubtful; see the notes after them.", "substrate": {"formula": "CuAlTe2", "space_group": "I-42d", "lattice_lengths_A": [6.017, 6.017, 11.96], "face": "(001)", "cells_in_the_ending": 1, "outer_planes_before_relaxing": "Te, CuAl at 1.5 Å, Te₂ at 3.0 Å (the cut goes through a plane of Te₂, and leaves it partly filled, with Te)", "on_the_relaxed_bare_face": "each element's outermost atom lies at a depth of 0.0 Å for Te, 2.0 Å for Cu and 2.1 Å for Al", "hse06_gap_eV": 2.11, "r2scan_rvv10_gap_without_spin_orbit_coupling_eV": 1.69, "spin_orbit_coupling_included": true, "bare_ionisation_energy_eV": 5.92, "bare_electron_affinity_eV": 3.81}, "film": {"formula": "Ba2PbO4", "space_group": "I4/mmm", "lattice_lengths_A": [4.31, 4.31, 13.245], "face": "(001)", "cells_in_the_ending": 1, "outer_planes_before_relaxing": "BaO, PbO₂ at 2.2 Å", "on_the_relaxed_bare_face": "each element's outermost atom lies at a depth of 0.0 Å for O, 0.2 Å for Ba and 2.1 Å for Pb", "note": "The lattice lengths are the unstrained crystal's, and the bare levels the strained film's.", "hse06_gap_eV": 2.41, "r2scan_rvv10_gap_without_spin_orbit_coupling_eV": 1.74, "spin_orbit_coupling_included": true, "bare_ionisation_energy_eV": 4.78, "bare_electron_affinity_eV": 2.37}, "fit": "2 cells of Ba₂PbO₄(001) on 1 of CuAlTe₂(001), with [110] along [100], in 36.2 Å² and 70 atoms; the film is strained by −1.3% and −1.3% in the plane and +1.2% along its normal", "values": {"valence_offset_eV": -0.84, "conduction_offset_eV": -0.55, "work_of_separation_J_per_m2": 0.41, "shortest_distance_across_A": 2.46, "interface_dipole_eV": -1.98, "alignment": "staggered (type II), with the lower conduction edge in Ba₂PbO₄ and the higher valence edge in CuAlTe₂"}, "standard_errors": {}, "definitions": {"valence_offset_eV": "The film's valence edge less the substrate's.", "conduction_offset_eV": "The film's conduction edge less the substrate's.", "work_of_separation_J_per_m2": "The energy to part the interface into two relaxed slabs, with the film still strained.", "shortest_distance_across_A": "The shortest distance between an atom of the substrate and one of the film.", "interface_dipole_eV": "How far joining raises the film's levels against the substrate's, from where a common vacuum level puts them."}, "search": ["the learned potential PET-MAD, with D3's dispersion, relaxed 32 placings, and has a work of separation of 0.39 J/m² for this one", "CuAlTe₂ ends, before relaxing and in one cell of its face, in Te, CuAl at 1.5 Å, Te₂ at 3.0 Å (the cut goes through a plane of Te₂, and leaves it partly filled, with Te)", "Ba₂PbO₄ ends, before relaxing and in one cell of its face, in BaO, PbO₂ at 2.2 Å"], "other_endings": [], "bonding": "shortest distance across 2.46 Å (O–Te, the film's atom first); contacts within 1.17 times their covalent radii and 0.7 Å of both atoms' shortest: none", "structure": {"cell_A": [[6.017, 0.0, 0.0], [0.0, 6.017, 0.0], [0.0, 0.0, 56.0]], "symbols": "Te Cu Al Te Te Cu Al Te Te Cu Al Te Te Cu Al Te Te Cu Al Te Te Cu Al Te Te Cu Al Te O Ba Pb O O Ba O O Ba Pb O O Ba O O Ba Pb O O Ba O O Ba Pb O O Ba O O Ba Pb O O Ba O O Ba Pb O O Ba O", "substrate_atoms": 28, "positions_from_the_learned_potential_A": [[4.41, 4.87, 7.04], [3.63, 3.64, 9.04], [5.47, 5.57, 9.13], [1.52, 4.51, 10.36], [4.42, 1.6, 10.4], [2.99, 6.02, 11.86], [0.03, 3.0, 11.9], [4.51, 4.57, 13.39], [1.5, 1.45, 13.39], [0.0, 0.0, 14.88], [3.01, 3.01, 14.88], [4.57, 1.5, 16.38], [1.45, 4.51, 16.38], [0.0, 3.01, 17.87], [3.01, 0.0, 17.87], [1.5, 1.56, 19.37], [4.51, 4.46, 19.37], [3.01, 3.01, 20.86], [0.0, 0.0, 20.86], [1.56, 4.51, 22.36], [4.46, 1.5, 22.36], [3.02, 6.0, 23.91], [6.01, 2.98, 23.82], [4.67, 4.63, 25.36], [1.56, 1.56, 25.36], [0.72, 5.49, 26.66], [2.51, 3.71, 26.53], [1.79, 4.64, 28.78], [1.54, 4.82, 48.96], [1.54, 1.81, 48.76], [1.54, 4.82, 46.82], [3.04, 0.31, 46.83], [0.03, 0.3, 46.83], [1.53, 1.81, 44.87], [1.54, 4.82, 44.65], [1.54, 1.81, 42.32], [1.54, 4.82, 42.09], [1.54, 1.81, 40.14], [0.04, 0.31, 40.14], [3.04, 0.31, 40.14], [1.54, 4.82, 38.18], [1.54, 1.81, 37.96], [1.59, 4.67, 35.6], [1.49, 1.85, 35.4], [1.58, 4.82, 33.42], [0.37, 3.03, 33.19], [3.37, 3.61, 33.22], [1.74, 1.75, 31.31], [1.54, 5.04, 31.26], [4.55, 1.81, 48.96], [4.55, 4.82, 48.76], [4.55, 1.81, 46.82], [0.03, 3.32, 46.83], [3.04, 3.31, 46.83], [4.54, 4.82, 44.87], [4.55, 1.82, 44.65], [4.55, 4.82, 42.32], [4.55, 1.81, 42.09], [4.55, 4.82, 40.14], [3.04, 3.32, 40.14], [0.04, 3.32, 40.14], [4.55, 1.81, 38.18], [4.55, 4.82, 37.96], [4.62, 1.95, 35.56], [4.5, 4.79, 35.39], [4.6, 1.81, 33.39], [2.8, 0.58, 33.54], [5.81, 0.01, 33.51], [4.71, 4.88, 31.31], [4.47, 1.56, 31.28]], "relaxed_positions_A": [[4.41, 4.87, 7.04], [3.63, 3.64, 9.04], [5.47, 5.57, 9.13], [1.52, 4.51, 10.36], [4.42, 1.6, 10.4], [2.99, 6.02, 11.86], [0.03, 3.0, 11.9], [4.51, 4.57, 13.39], [1.5, 1.45, 13.39], [0.0, 0.0, 14.88], [3.01, 3.01, 14.88], [4.57, 1.5, 16.38], [1.45, 4.51, 16.38], [0.0, 3.01, 17.87], [3.01, 0.0, 17.87], [1.5, 1.56, 19.37], [4.51, 4.46, 19.37], [3.01, 3.01, 20.86], [0.0, 0.0, 20.86], [1.56, 4.51, 22.36], [4.46, 1.5, 22.36], [3.04, 6.01, 23.88], [6.02, 2.98, 23.85], [4.63, 4.62, 25.37], [1.57, 1.52, 25.38], [0.66, 5.48, 26.66], [2.44, 3.73, 26.55], [1.72, 4.69, 28.82], [1.56, 4.81, 48.92], [1.56, 1.8, 48.72], [1.56, 4.81, 46.78], [3.06, 0.3, 46.79], [0.04, 0.29, 46.79], [1.55, 1.8, 44.83], [1.56, 4.81, 44.61], [1.55, 1.8, 42.28], [1.56, 4.81, 42.05], [1.55, 1.8, 40.1], [0.05, 0.3, 40.1], [3.06, 0.3, 40.1], [1.55, 4.81, 38.14], [1.55, 1.8, 37.92], [1.6, 4.67, 35.57], [1.51, 1.84, 35.35], [1.59, 4.81, 33.41], [0.34, 3.07, 33.19], [3.33, 3.56, 33.21], [1.72, 1.76, 31.31], [1.56, 5.04, 31.24], [4.56, 1.8, 48.92], [4.57, 4.81, 48.72], [4.56, 1.8, 46.78], [0.05, 3.31, 46.79], [3.05, 3.3, 46.79], [4.56, 4.81, 44.83], [4.56, 1.81, 44.61], [4.56, 4.81, 42.28], [4.56, 1.8, 42.05], [4.56, 4.81, 40.1], [3.06, 3.31, 40.1], [0.05, 3.31, 40.1], [4.56, 1.8, 38.14], [4.56, 4.81, 37.92], [4.64, 1.93, 35.53], [4.53, 4.78, 35.35], [4.6, 1.8, 33.35], [2.85, 0.53, 33.5], [5.87, 0.04, 33.46], [4.69, 4.88, 31.3], [4.51, 1.59, 31.25]], "largest_force_eV_per_A": 0.056}, "notes_on_the_results": {"warnings": ["CuAlTe₂'s bare levels, and so the dipole, are those of its partly filled plane, and may be far from a real surface's. So may the line-up, where the crystals hardly bond."]}, "run_times": ["structure search with the learned potential PET-MAD and D3 (70 atoms): 270 s on 16 vCPUs (Intel Xeon).", "r²SCAN+rVV10 potentials and edges of a bulk crystal in our DFT code, 2 runs (7 to 8 atoms): 8 to 9 s each on 16 vCPUs (AMD EPYC, Intel Xeon).", "HSE06 band edges of a bulk crystal in our DFT code, 2 runs (7 to 8 atoms): 12 to 17 s each on 16 vCPUs (AMD EPYC, Intel Xeon).", "r²SCAN+rVV10 relaxation of a slab in our DFT code, 3 runs (28 to 70 atoms): 73 to 326 s each on 16 vCPUs (Intel Xeon).", "r²SCAN+rVV10 single point of a slab in our DFT code, 3 runs (28 to 70 atoms): 22 to 130 s each on 16 vCPUs (Intel Xeon)."]}